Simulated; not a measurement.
{"material": "Fm-3m ScSb(100) on R-3m B₆P(10-11)", "family": "metals on semiconductors and insulators", "design": {"substrate": "B6P", "film": "ScSb", "fit": 1}, "method": "One abrupt interface between two stoichiometric slabs in vacuum, at 0 K, with the film strained to the substrate. Indices are on the axes of each space group's standard setting. Each crystal was relaxed beforehand in r²SCAN+rVV10 in VASP. The learned potential PET-MAD ranked its faces and endings, and with D3 chose the arrangement, and but for magnetic metals and some other magnets set the film's thinning and inner displacements and each slab's far face, which DFT holds as they are. r²SCAN+rVV10 in our DFT code (PAW, 480 eV, dipole correction) relaxed up to 6 Å on each side of the interface, and the same atoms of each slab alone, for up to three pairs of endings. The values are those of the pair with the highest work of separation less the cost of its two cuts, which is the potential's less what the bare slabs gain in DFT. Band edges are those of the unstrained bulk crystals in HSE06, plus any spin–orbit shift from r²SCAN in VASP, lined up by the atoms' potentials in each slab's middle, and followed to the interface along any field there.", "check_against_measurements": {"summary": "The barriers were compared with published measurements on 249 pairs, whatever face was measured and with a pair's two barriers related by its measured gap, and were 0.45 eV off for electrons and 0.53 for holes (root mean square), with the largest misses on wide gaps. Their differences between two substrates under one metal beat predicting none, though for electrons only narrowly without the gaps of over 5 eV, but those between two metals on one substrate didn't: they were 0.44 eV off against 0.38, though 70% of those measured at 0.2 eV or more had the right sign. The works were compared with those of 62 pairs, mostly from liquid drops on ceramics or glass and then raised by 28% (the median by which the solid metals' calculated surface energies exceed their liquids' measured surface tensions), and were 0.76 J/m² too high on average, most of all on nitrides, SiC and diamond, and their differences were worse than predicting none (1.04 against 0.54 J/m²). The dipole is unchecked. Where two metals' barriers were calculated to differ by 0.65 eV or more, the measured difference was typically a third of that, so a ranking of metals is the calculation's, and may not hold in real contacts. The 25 electron barriers that were calculated at 0.6 eV or less, with 1.5 eV or more for holes, were 0.5 eV too low on average. About a fifth of the library was added after this comparison: most of its magnets, ordered alloys and semimetals, every crystal of over 24 atoms, and those with Pr, Nd or a noble gas. Eleven electron barriers with those metals, seven of them Cr's, were then 0.77 eV off, or 0.43 without Cr on BN, which was 2.2 eV too low. Three more were stopped unfinished.", "properties": {"electron barrier": {"bar": "missed, with an error in a change of substrate of 0.63 eV, against a bar of 0.40 and 1.31 for predicting no change", "least_change_taken_as_resolved": "0.65 eV"}, "hole barrier": {"bar": "missed, with an error in a change of substrate of 0.80 eV, against a bar of 0.40 and 1.71 for predicting no change", "least_change_taken_as_resolved": "0.8 eV"}}, "failed": {"a barrier's change between two metals on one substrate": "an error of 0.44 eV, against a bar of 0.40 and 0.38 for predicting no change", "work of separation": "an error in a change of 1.04 J/m², against a bar of 0.45 and 0.54 for predicting no change"}}, "known_limit": "Against measurements of liquid metals on crystals with a gap, this method's works of separation did worse than predicting no change. They are those of ideal, clean faces, and can be many times the measured ones, above all on diamond, SiC and nitrides.", "warnings": ["Nothing tests how far the two crystals would react in time, or whether this interface could be grown. Other faces, endings or oxygen contents can give very different values."], "caution": "Some of these results are doubtful; see the notes after them.", "substrate": {"formula": "B6P", "space_group": "R-3m", "lattice_lengths_A": [5.972, 5.972, 11.814], "face": "(10-11)", "cells_in_the_ending": 1, "outer_planes_before_relaxing": "P, B₂ at 0.5 Å, B₂ at 1.0 Å, B₄ at 1.9 Å", "on_the_relaxed_bare_face": "each element's outermost atom lies at a depth of 0.0 Å for P and 0.7 Å for B", "hse06_gap_eV": 3.2, "r2scan_rvv10_gap_without_spin_orbit_coupling_eV": 2.64, "spin_orbit_coupling_included": false, "bare_ionisation_energy_eV": 7.19, "bare_electron_affinity_eV": 3.99}, "film": {"formula": "ScSb", "space_group": "Fm-3m", "lattice_lengths_A": [5.872, 5.872, 5.872], "face": "(100)", "cells_in_the_ending": 1, "outer_planes_before_relaxing": "ScSb, ScSb at 2.9 Å", "on_the_relaxed_bare_face": "each element's outermost atom lies at a depth of 0.0 Å for Sb and 0.3 Å for Sc", "note": "The lattice lengths are the unstrained crystal's, and the bare levels the strained film's.", "bare_work_function_eV": 4.27}, "fit": "6 cells of ScSb(100) on 4 of B₆P(10-11), with [001] along [1-210], in 102.7 Å² and 272 atoms; the film is strained by +1.7% and −2.4% in the plane and +0.3% along its normal", "values": {"electron_barrier_eV": 1.6, "hole_barrier_eV": 1.6, "work_of_separation_J_per_m2": 1.46, "shortest_distance_across_A": 2.33, "interface_dipole_eV": -1.32}, "standard_errors": {}, "definitions": {"electron_barrier_eV": "The substrate's conduction edge less the Fermi level.", "hole_barrier_eV": "The Fermi level less the substrate's valence edge.", "work_of_separation_J_per_m2": "The energy to part the interface into two relaxed slabs, with the film still strained.", "shortest_distance_across_A": "The shortest distance between an atom of the substrate and one of the film.", "interface_dipole_eV": "How far joining raises the film's levels against the substrate's, from where a common vacuum level puts them."}, "search": ["the learned potential PET-MAD, with D3's dispersion, relaxed 32 placings, and has a work of separation of 1.67 J/m² for this one", "B₆P ends, before relaxing and in one cell of its face, in P, B₂ at 0.5 Å, B₂ at 1.0 Å, B₄ at 1.9 Å", "ScSb ends, before relaxing and in one cell of its face, in ScSb, ScSb at 2.9 Å"], "other_endings": [], "bonding": "shortest distance across 2.33 Å (Sb–B, the film's atom first); contacts within 1.17 times their covalent radii and 0.7 Å of both atoms' shortest: Sb–B 3.9 per nm² at 2.33–2.40 Å, Sc–B 5.8 per nm² at 2.38–2.97 Å, Sb–P 3.9 per nm² at 2.47–2.55 Å, Sc–P 3.9 per nm² at 2.51–2.59 Å", "structure": {"cell_A": [[-3.407, 4.905, 0.0], [-14.122, -9.81, 0.0], [0.0, 0.0, 43.2]], "symbols": "P B B B B B B B B B B B B P P B B B B B B B B B B B B P P B B B B B B B B B B B B P P B B B B B B B B B B B B P P B B B B B B B B B B B B P P B B B B B B B B B B B B P P B B B B B B B B B B B B P P B B B B B B B B B B B B P P B B B B B B B B B B B B P P B B B B B B B B B B B B P P B B B B B B B B B B B B P P B B B B B B B B B B B B P P B B B B B B B B B B B B P P B B B B B B B B B B B B P P B B B B B B B B B B B B P P B B B B B B B B B B B B P Sc Sb Sc Sb Sc Sb Sc Sb Sc Sb Sc Sb Sc Sb Sc Sb Sc Sb Sc Sb Sc Sb Sc Sb Sc Sb Sc Sb Sc Sb Sc Sb Sc Sb Sc Sb Sc Sb Sc Sb Sc Sb Sc Sb Sc Sb Sc Sb", "substrate_atoms": 224, "positions_from_the_learned_potential_A": [[-6.01, -0.55, 7.0], [-8.74, -2.44, 7.79], [-10.1, -3.38, 7.85], [-10.28, -1.7, 8.2], [-8.59, -4.13, 8.2], [-7.64, -2.87, 9.07], [-8.76, -1.25, 9.07], [-11.18, -2.99, 9.14], [-10.11, -4.53, 9.14], [-8.62, -4.06, 9.98], [-10.22, -1.75, 9.98], [-8.65, -2.38, 10.44], [-10.11, -3.39, 10.63], [-5.97, -0.51, 11.03], [-7.66, -1.68, 11.92], [-10.57, -3.71, 12.29], [-12.04, -4.73, 12.5], [-6.83, -3.05, 12.96], [-8.65, -0.43, 12.96], [-9.5, -4.11, 13.78], [-10.57, -2.57, 13.78], [-7.78, -4.26, 13.9], [-10.12, -0.9, 13.9], [-8.62, -0.42, 14.71], [-6.81, -3.03, 14.71], [-10.47, -3.64, 15.18], [-11.95, -4.66, 15.39], [-7.8, -1.78, 15.76], [-9.48, -2.95, 16.66], [-5.34, -0.07, 17.03], [-6.81, -1.09, 17.24], [-8.66, -4.32, 17.7], [-10.47, -1.7, 17.7], [-9.5, -0.47, 18.51], [-7.16, -3.83, 18.51], [-7.78, -0.63, 18.64], [-6.71, -2.17, 18.64], [-10.45, -1.69, 19.45], [-8.63, -4.3, 19.45], [-5.24, -0.0, 19.92], [-6.71, -1.03, 20.12], [-9.62, -3.05, 20.49], [-11.3, -4.21, 21.38], [-7.19, -1.36, 21.74], [-8.66, -2.38, 22.0], [-8.67, -0.69, 22.43], [-7.08, -2.98, 22.43], [-6.09, -1.72, 23.18], [-7.14, -0.2, 23.18], [-9.61, -1.88, 23.43], [-8.52, -3.45, 23.43], [-6.96, -2.91, 24.16], [-8.57, -0.6, 24.16], [-7.0, -1.22, 24.59], [-8.45, -2.23, 24.77], [-11.35, -4.25, 25.22], [-4.19, 4.36, 7.0], [-6.91, 2.47, 7.79], [-8.27, 1.53, 7.85], [-5.04, -1.7, 8.2], [-6.76, 0.77, 8.2], [-5.81, 2.04, 9.07], [-3.53, -1.25, 9.07], [-5.95, -2.99, 9.14], [-8.29, 0.38, 9.14], [-6.79, 0.84, 9.98], [-4.99, -1.75, 9.98], [-6.83, 2.53, 10.44], [-4.88, -3.39, 10.63], [-0.74, -0.51, 11.03], [-5.83, 3.22, 11.92], [-8.74, 1.2, 12.29], [-10.22, 0.18, 12.5], [-5.01, 1.86, 12.96], [-3.41, -0.43, 12.96], [-7.67, 0.8, 13.78], [-5.34, -2.57, 13.78], [-5.95, 0.64, 13.9], [-4.89, -0.9, 13.9], [-3.39, -0.42, 14.71], [-4.98, 1.87, 14.71], [-8.65, 1.26, 15.18], [-10.12, 0.24, 15.39], [-5.97, 3.12, 15.76], [-7.66, 1.95, 16.66], [-3.51, 4.83, 17.03], [-4.98, 3.81, 17.24], [-6.83, 0.59, 17.7], [-5.24, -1.7, 17.7], [-4.27, -0.47, 18.51], [-5.34, 1.07, 18.51], [-2.55, -0.63, 18.64], [-4.89, 2.74, 18.64], [-5.22, -1.69, 19.45], [-6.81, 0.61, 19.45], [-3.41, 4.9, 19.92], [-4.89, 3.88, 20.12], [-7.79, 1.86, 20.48], [-6.08, -4.22, 21.38], [-1.9, -1.32, 21.81], [-3.37, -2.34, 21.93], [-3.4, -0.66, 22.44], [-5.22, 1.95, 22.43], [-4.29, 3.16, 23.37], [-1.94, -0.22, 23.37], [-4.4, -1.9, 23.28], [-6.72, 1.44, 23.27], [-5.27, 1.89, 24.18], [-3.46, -0.7, 24.19], [-5.35, 3.55, 24.74], [-6.78, 2.55, 24.68], [-6.14, -4.26, 25.22], [-13.07, -5.45, 7.0], [-15.8, -7.34, 7.79], [-3.04, 1.53, 7.85], [-3.22, 3.2, 8.2], [-1.53, 0.77, 8.2], [-14.7, -7.77, 9.07], [-15.82, -6.16, 9.07], [-4.12, 1.92, 9.14], [-3.05, 0.38, 9.14], [-1.56, 0.84, 9.98], [-3.16, 3.15, 9.98], [-15.71, -7.28, 10.44], [-3.05, 1.52, 10.63], [-13.03, -5.42, 11.03], [-14.72, -6.59, 11.92], [-3.51, 1.2, 12.29], [-4.98, 0.18, 12.5], [-13.89, -7.95, 12.96], [-15.71, -5.34, 12.96], [-2.44, 0.8, 13.78], [-3.51, 2.34, 13.78], [-0.72, 0.64, 13.9], [-3.06, 4.01, 13.9], [-15.68, -5.32, 14.71], [-13.87, -7.94, 14.71], [-3.41, 1.26, 15.18], [-4.89, 0.24, 15.39], [-14.86, -6.69, 15.76], [-2.42, 1.95, 16.66], [-12.4, -4.98, 17.03], [-13.87, -6.0, 17.24], [-1.6, 0.59, 17.7], [-3.41, 3.2, 17.7], [-16.56, -5.37, 18.51], [-14.22, -8.74, 18.51], [-14.84, -5.53, 18.64], [-13.77, -7.07, 18.64], [-3.39, 3.22, 19.45], [-1.57, 0.61, 19.45], [-12.3, -4.91, 19.92], [-13.77, -5.93, 20.12], [-2.55, 1.86, 20.49], [-4.24, 0.69, 21.38], [-14.25, -6.26, 21.76], [-15.71, -7.28, 22.0], [-15.73, -5.59, 22.44], [-14.14, -7.88, 22.44], [-13.17, -6.62, 23.21], [-14.21, -5.12, 23.21], [-2.56, 3.03, 23.43], [-1.47, 1.46, 23.43], [-14.06, -7.84, 24.19], [-15.66, -5.52, 24.18], [-14.14, -6.18, 24.64], [-15.58, -7.17, 24.78], [-4.74, 0.33, 25.2], [-11.25, -0.55, 7.0], [-13.97, -2.44, 7.79], [-15.33, -3.38, 7.85], [-12.1, -6.61, 8.2], [-13.82, -4.13, 8.2], [-12.87, -2.87, 9.07], [-10.59, -6.16, 9.07], [-13.01, -7.89, 9.14], [-15.35, -4.53, 9.14], [-13.85, -4.06, 9.98], [-12.05, -6.66, 9.98], [-13.89, -2.38, 10.44], [-11.94, -8.29, 10.63], [-7.8, -5.42, 11.03], [-12.89, -1.68, 11.92], [-15.8, -3.71, 12.29], [-17.28, -4.73, 12.5], [-12.07, -3.05, 12.96], [-10.47, -5.34, 12.96], [-14.74, -4.11, 13.78], [-12.4, -7.47, 13.78], [-13.02, -4.26, 13.9], [-11.95, -5.8, 13.9], [-10.45, -5.32, 14.71], [-12.04, -3.03, 14.71], [-15.71, -3.64, 15.18], [-17.18, -4.66, 15.39], [-13.03, -1.78, 15.76], [-14.72, -2.95, 16.66], [-10.57, -0.07, 17.03], [-12.04, -1.09, 17.24], [-13.89, -4.32, 17.7], [-12.3, -6.61, 17.7], [-11.33, -5.37, 18.51], [-12.4, -3.83, 18.51], [-9.61, -5.53, 18.64], [-11.95, -2.17, 18.64], [-12.28, -6.59, 19.45], [-13.87, -4.3, 19.45], [-10.47, -0.0, 19.92], [-11.95, -1.03, 20.12], [-14.85, -3.04, 20.46], [-13.14, -9.12, 21.39], [-12.37, -1.32, 21.81], [-10.43, -7.24, 21.9], [-10.47, -5.57, 22.42], [-12.28, -2.96, 22.42], [-11.35, -1.75, 23.37], [-9.0, -5.12, 23.37], [-11.48, -6.8, 23.24], [-13.79, -3.47, 23.25], [-12.36, -3.03, 24.16], [-10.56, -5.62, 24.16], [-12.48, -1.4, 24.73], [-10.52, -7.31, 24.63], [-12.75, -8.85, 25.19], [-4.37, -3.03, 35.89], [-6.07, -0.58, 36.2], [-6.07, -0.59, 33.16], [-7.77, 1.87, 33.06], [-7.73, 1.9, 30.09], [-6.1, -0.61, 30.19], [-6.03, -0.59, 27.3], [-7.79, 1.81, 26.76], [-9.07, -6.3, 35.89], [-10.77, -3.85, 36.2], [-10.77, -3.86, 33.16], [-12.48, -1.4, 33.06], [-12.46, -1.39, 30.1], [-10.82, -3.88, 30.33], [-10.69, -3.8, 27.58], [-12.48, -1.41, 27.06], [-8.42, -2.21, 35.89], [-10.12, 0.23, 36.2], [-10.12, 0.23, 33.16], [-8.42, -2.22, 33.06], [-8.44, -2.23, 30.11], [-10.09, 0.26, 30.33], [-10.21, 0.18, 27.58], [-8.41, -2.21, 27.09], [-13.78, -9.57, 35.89], [-15.48, -7.12, 36.2], [-15.48, -7.13, 33.16], [-17.18, -4.67, 33.06], [-13.75, -9.51, 30.2], [-15.52, -7.12, 30.12], [-15.34, -7.23, 27.17], [-17.2, -4.86, 27.28], [-13.13, -5.48, 35.89], [-14.83, -3.04, 36.2], [-14.83, -3.04, 33.16], [-13.13, -5.49, 33.06], [-13.17, -5.51, 30.09], [-14.8, -3.01, 30.18], [-11.46, -7.94, 27.3], [-13.11, -5.43, 26.74], [-3.72, 1.06, 35.89], [-5.42, 3.5, 36.2], [-5.42, 3.5, 33.16], [-3.71, 1.05, 33.06], [-3.74, 0.99, 30.2], [-5.38, 3.51, 30.11], [-2.16, -1.27, 27.13], [-3.72, 1.27, 27.29]], "relaxed_positions_A": [[-6.01, -0.55, 7.0], [-8.74, -2.44, 7.79], [-10.1, -3.38, 7.85], [-10.28, -1.7, 8.2], [-8.59, -4.13, 8.2], [-7.64, -2.87, 9.07], [-8.76, -1.25, 9.07], [-11.18, -2.99, 9.14], [-10.11, -4.53, 9.14], [-8.62, -4.06, 9.98], [-10.22, -1.75, 9.98], [-8.65, -2.38, 10.44], [-10.11, -3.39, 10.63], [-5.97, -0.51, 11.03], [-7.66, -1.68, 11.92], [-10.57, -3.71, 12.29], [-12.04, -4.73, 12.5], [-6.83, -3.05, 12.96], [-8.65, -0.43, 12.96], [-9.5, -4.11, 13.78], [-10.57, -2.57, 13.78], [-7.78, -4.26, 13.9], [-10.12, -0.9, 13.9], [-8.62, -0.42, 14.71], [-6.81, -3.03, 14.71], [-10.47, -3.64, 15.18], [-11.95, -4.66, 15.39], [-7.8, -1.78, 15.76], [-9.48, -2.95, 16.66], [-5.34, -0.07, 17.03], [-6.81, -1.09, 17.24], [-8.66, -4.32, 17.7], [-10.47, -1.7, 17.7], [-9.5, -0.47, 18.51], [-7.16, -3.83, 18.51], [-7.78, -0.63, 18.64], [-6.71, -2.17, 18.64], [-10.45, -1.69, 19.45], [-8.63, -4.3, 19.45], [-5.24, -0.0, 19.92], [-6.71, -1.03, 20.12], [-9.63, -3.05, 20.5], [-11.3, -4.22, 21.39], [-7.18, -1.35, 21.76], [-8.66, -2.38, 22.0], [-8.67, -0.68, 22.44], [-7.07, -2.98, 22.44], [-6.1, -1.72, 23.22], [-7.15, -0.22, 23.22], [-9.62, -1.89, 23.42], [-8.53, -3.45, 23.42], [-6.99, -2.92, 24.18], [-8.58, -0.62, 24.18], [-7.02, -1.24, 24.69], [-8.49, -2.26, 24.77], [-11.36, -4.26, 25.22], [-4.19, 4.36, 7.0], [-6.91, 2.47, 7.79], [-8.27, 1.53, 7.85], [-5.04, -1.7, 8.2], [-6.76, 0.77, 8.2], [-5.81, 2.04, 9.07], [-3.53, -1.25, 9.07], [-5.95, -2.99, 9.14], [-8.29, 0.38, 9.14], [-6.79, 0.84, 9.98], [-4.99, -1.75, 9.98], [-6.83, 2.53, 10.44], [-4.88, -3.39, 10.63], [-0.74, -0.51, 11.03], [-5.83, 3.22, 11.92], [-8.74, 1.2, 12.29], [-10.22, 0.18, 12.5], [-5.01, 1.86, 12.96], [-3.41, -0.43, 12.96], [-7.67, 0.8, 13.78], [-5.34, -2.57, 13.78], [-5.95, 0.64, 13.9], [-4.89, -0.9, 13.9], [-3.39, -0.42, 14.71], [-4.98, 1.87, 14.71], [-8.65, 1.26, 15.18], [-10.12, 0.24, 15.39], [-5.97, 3.12, 15.76], [-7.66, 1.95, 16.66], [-3.51, 4.83, 17.03], [-4.98, 3.81, 17.24], [-6.83, 0.59, 17.7], [-5.24, -1.7, 17.7], [-4.27, -0.47, 18.51], [-5.34, 1.07, 18.51], [-2.55, -0.63, 18.64], [-4.89, 2.74, 18.64], [-5.22, -1.69, 19.45], [-6.81, 0.61, 19.45], [-3.41, 4.9, 19.92], [-4.89, 3.88, 20.12], [-7.8, 1.86, 20.48], [-6.08, -4.22, 21.4], [-1.91, -1.33, 21.8], [-3.38, -2.35, 21.94], [-3.41, -0.67, 22.44], [-5.23, 1.94, 22.44], [-4.29, 3.16, 23.34], [-1.94, -0.22, 23.34], [-4.4, -1.9, 23.29], [-6.72, 1.44, 23.29], [-5.25, 1.91, 24.18], [-3.45, -0.69, 24.18], [-5.34, 3.56, 24.77], [-6.77, 2.56, 24.68], [-6.15, -4.27, 25.23], [-13.07, -5.45, 7.0], [-15.8, -7.34, 7.79], [-3.04, 1.53, 7.85], [-3.22, 3.2, 8.2], [-1.53, 0.77, 8.2], [-14.7, -7.77, 9.07], [-15.82, -6.16, 9.07], [-4.12, 1.92, 9.14], [-3.05, 0.38, 9.14], [-1.56, 0.84, 9.98], [-3.16, 3.15, 9.98], [-15.71, -7.28, 10.44], [-3.05, 1.52, 10.63], [-13.03, -5.42, 11.03], [-14.72, -6.59, 11.92], [-3.51, 1.2, 12.29], [-4.98, 0.18, 12.5], [-13.89, -7.95, 12.96], [-15.71, -5.34, 12.96], [-2.44, 0.8, 13.78], [-3.51, 2.34, 13.78], [-0.72, 0.64, 13.9], [-3.06, 4.01, 13.9], [-15.68, -5.32, 14.71], [-13.87, -7.94, 14.71], [-3.41, 1.26, 15.18], [-4.89, 0.24, 15.39], [-14.86, -6.69, 15.76], [-2.42, 1.95, 16.66], [-12.4, -4.98, 17.03], [-13.87, -6.0, 17.24], [-1.6, 0.59, 17.7], [-3.41, 3.2, 17.7], [-16.56, -5.37, 18.51], [-14.22, -8.74, 18.51], [-14.84, -5.53, 18.64], [-13.77, -7.07, 18.64], [-3.39, 3.22, 19.45], [-1.57, 0.61, 19.45], [-12.3, -4.91, 19.92], [-13.77, -5.93, 20.12], [-2.56, 1.86, 20.5], [-4.24, 0.69, 21.39], [-14.24, -6.26, 21.76], [-15.72, -7.28, 22.0], [-15.74, -5.59, 22.44], [-14.14, -7.89, 22.44], [-13.17, -6.63, 23.22], [-14.22, -5.12, 23.22], [-2.57, 3.02, 23.41], [-1.47, 1.44, 23.41], [-14.08, -7.85, 24.18], [-15.68, -5.55, 24.18], [-14.17, -6.21, 24.65], [-15.6, -7.2, 24.81], [-4.68, 0.38, 25.19], [-11.25, -0.55, 7.0], [-13.97, -2.44, 7.79], [-15.33, -3.38, 7.85], [-12.1, -6.61, 8.2], [-13.82, -4.13, 8.2], [-12.87, -2.87, 9.07], [-10.59, -6.16, 9.07], [-13.01, -7.89, 9.14], [-15.35, -4.53, 9.14], [-13.85, -4.06, 9.98], [-12.05, -6.66, 9.98], [-13.89, -2.38, 10.44], [-11.94, -8.29, 10.63], [-7.8, -5.42, 11.03], [-12.89, -1.68, 11.92], [-15.8, -3.71, 12.29], [-17.28, -4.73, 12.5], [-12.07, -3.05, 12.96], [-10.47, -5.34, 12.96], [-14.74, -4.11, 13.78], [-12.4, -7.47, 13.78], [-13.02, -4.26, 13.9], [-11.95, -5.8, 13.9], [-10.45, -5.32, 14.71], [-12.04, -3.03, 14.71], [-15.71, -3.64, 15.18], [-17.18, -4.66, 15.39], [-13.03, -1.78, 15.76], [-14.72, -2.95, 16.66], [-10.57, -0.07, 17.03], [-12.04, -1.09, 17.24], [-13.89, -4.32, 17.7], [-12.3, -6.61, 17.7], [-11.33, -5.37, 18.51], [-12.4, -3.83, 18.51], [-9.61, -5.53, 18.64], [-11.95, -2.17, 18.64], [-12.28, -6.59, 19.45], [-13.87, -4.3, 19.45], [-10.47, -0.0, 19.92], [-11.95, -1.03, 20.12], [-14.86, -3.05, 20.48], [-13.14, -9.13, 21.39], [-12.38, -1.33, 21.79], [-10.44, -7.26, 21.93], [-10.48, -5.58, 22.44], [-12.29, -2.97, 22.44], [-11.35, -1.74, 23.35], [-9.0, -5.12, 23.35], [-11.47, -6.81, 23.29], [-13.79, -3.46, 23.29], [-12.35, -3.0, 24.18], [-10.53, -5.62, 24.18], [-12.45, -1.38, 24.73], [-10.51, -7.3, 24.73], [-12.83, -8.91, 25.19], [-4.38, -3.03, 35.91], [-6.08, -0.58, 36.22], [-6.08, -0.58, 33.18], [-7.78, 1.87, 33.08], [-7.77, 1.88, 30.2], [-6.1, -0.59, 30.15], [-6.08, -0.57, 27.12], [-7.84, 1.84, 26.68], [-9.08, -6.3, 35.91], [-10.79, -3.85, 36.22], [-10.78, -3.85, 33.18], [-12.49, -1.4, 33.08], [-12.5, -1.41, 30.12], [-10.8, -3.86, 30.35], [-10.72, -3.81, 27.61], [-12.46, -1.38, 27.08], [-8.43, -2.21, 35.91], [-10.14, 0.24, 36.22], [-10.13, 0.23, 33.18], [-8.43, -2.22, 33.08], [-8.42, -2.21, 30.14], [-10.12, 0.25, 30.35], [-10.2, 0.18, 27.61], [-8.45, -2.24, 27.1], [-13.79, -9.57, 35.91], [-15.49, -7.12, 36.22], [-15.49, -7.12, 33.18], [-17.2, -4.67, 33.08], [-13.75, -9.56, 30.17], [-15.49, -7.12, 30.18], [-15.42, -7.12, 27.18], [-17.29, -4.78, 27.29], [-13.14, -5.48, 35.91], [-14.84, -3.03, 36.22], [-14.84, -3.04, 33.18], [-13.14, -5.49, 33.08], [-13.15, -5.5, 30.19], [-14.82, -3.03, 30.16], [-11.43, -7.95, 27.13], [-13.09, -5.46, 26.65], [-3.73, 1.06, 35.91], [-5.43, 3.51, 36.22], [-5.43, 3.5, 33.18], [-3.72, 1.05, 33.08], [-3.76, 1.04, 30.17], [-5.44, 3.51, 30.17], [-2.12, -1.37, 27.14], [-3.66, 1.2, 27.29]], "largest_force_eV_per_A": 0.049}, "notes_on_the_results": {"warnings": ["Alone, the slab of B₆P has states deep in its gap, as a face that isn't fully reconstructed does. Its bare levels, the dipole and the work may therefore be far from a real surface's, and so may the line-up where the crystals hardly bond."]}, "run_times": ["structure search with the learned potential PET-MAD and D3 (272 atoms): 765 s on 16 vCPUs (AMD EPYC).", "r²SCAN+rVV10 potentials and edges of a bulk crystal in our DFT code (14 atoms): 3 s on 16 vCPUs (AMD EPYC).", "HSE06 band edges of a bulk crystal in our DFT code (14 atoms): 8 s on 16 vCPUs (AMD EPYC).", "r²SCAN+rVV10 relaxation of a slab in our DFT code, 3 runs (48 to 272 atoms): 38 to 1,055 s each on 16 vCPUs (AMD EPYC).", "r²SCAN+rVV10 single point of a slab in our DFT code, 3 runs (48 to 272 atoms): 40 to 336 s each on 16 vCPUs (AMD EPYC)."]}